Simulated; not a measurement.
{"subject": "The ideal tensile strength of the (103)[010] symmetric tilt boundary of MoSi2 (C11b)", "series": ["Tensile strength of grain boundaries in MoSi2 (C11b): symmetric tilt about [010]", "Tensile strength of grain boundaries in MoSi2 (C11b): twins by 180° about the boundary's normal", "Tensile strength of the (103)[010] symmetric tilt boundary in C11b crystals"], "method": "Plane-wave PAW DFT in VASP 6.6.1 (our patched build, which its runs name), at 0 K, without vibrations or spin–orbit coupling. A periodic bicrystal is stretched along its boundaries' normal, with its width held at the bulk's and no shear strain, and its atoms are relaxed at each step. The strength is the highest normal stress on that path. r²SCAN, PBEsol and RPBE each have a path of their own, on their own lattice and with their own random shaking. The cell is too small for a crack or a dislocation to start locally, so this is an ideal strength, far above a real one. The cell has 36 sites, is 3.2 Å across at its narrowest, and has two equivalent boundaries about 12 Å apart. Their starting form was proposed by a search on potentials, relaxed by DFT in our DFT code, and scaled to VASP's lattice. Strains count from that clean cell's height. The steps are of 3% strain, until the stress has fallen by a fifth, or for three steps after its highest. A bicrystal goes on past such a fall while it has slid more than it has opened, and for up to six steps after its highest while its stress is rising again. Two more, of 1.5% and 0.75%, then start from the highest point so far, and from any earlier peak that it fell a fifth from. Each step's start is shaken by 0.02 Å, and relaxed without symmetry, by an optimiser of ours, to 0.008 eV/Å, or until its stress is 30% under the highest. So a stress that is marked as not fully relaxed shows only where we stopped, and might have fallen to nothing. No test for saddles follows, and the highest point usually lies slightly past an instability. The perfect crystal is stretched along the same direction, but unshaken and in its smallest cell, so no slip or longer wave can lower its strength. The datasets are Mo_sv and Si, the cutoff is 450 eV, and the Gaussian smearing is 0.15 eV. The bicrystal's mesh is 9×5×1. Stresses are corrected for the basis's own (Pulay) stress, which was found from the bulk's energies, and is +0.1 GPa in r²SCAN. The k-points that are listed for the lattice's runs are counted before the crystal's symmetry reduced them. The paths have no spin. r²SCAN's highest point is also solved from a start with parallel moments on its transition metals, though a rough first run in PBEsol can remove weak ones.", "known_errors": "In our tests, other shaking and a finer k-mesh changed 15 strengths of six boundaries by a median 2%, but one by over 10% (Cu with Bi), and moved Cu's stresses before the peak by up to 9% of its strength, and Al's by about 5%. Merely rerunning an Ir boundary that rearranges changed its strength by up to 12%. Doubling the cell's narrow side lowered the strength of Mo's Σ5 (310) by 11%, and made the Σ3 (111) of Mo and W give way sooner too, but didn't change that of NiAl's Σ5 (310). A second code, our DFT code, with the unstretched cell's height and shear relaxed, gave seven r²SCAN strengths from 5% lower to 0.5% higher. ", "lab_check": "Ideal strengths of grain boundaries have no lab check, as real ones fail from flaws at far lower stresses.", "the_perfect_crystal": {"strain_percent_and_stress_GPa": {"r²SCAN": [[0.0, 0.0], [3.0, 13.8], [6.0, 24.6], [9.0, 32.6], [12.0, 37.8], [15.0, 40.4], [18.0, 40.5], [18.75, 40.3], [19.5, 39.9], [21.0, 38.9], [24.0, 36.3], [27.0, 33.4]], "PBEsol": [[0.0, -0.4], [3.0, 13.2], [6.0, 23.7], [9.0, 31.5], [12.0, 36.9], [15.0, 40.0], [18.0, 41.1], [18.75, 41.2], [19.5, 41.1], [21.0, 40.5], [24.0, 38.5], [27.0, 35.6]], "RPBE": [[0.0, -0.2], [3.0, 12.2], [6.0, 21.7], [9.0, 28.7], [12.0, 33.3], [15.0, 35.9], [18.0, 36.6], [18.75, 36.6], [19.5, 36.4], [21.0, 35.7], [24.0, 33.6], [27.0, 30.8]]}, "strength_GPa": {"r²SCAN": 40.5, "PBEsol": 41.2, "RPBE": 36.6}, "r²SCAN_at_the_highest_stress": {"mean_sideways_stress_GPa": 8.4, "shear_stress_on_the_plane_GPa": 0.5}}, "the_boundary": {"strain_percent_and_stress_GPa": {"r²SCAN": [[0.0, -0.1], [3.0, 12.7], [6.0, 22.3], [9.0, 28.3], [12.0, 32.2], [13.5, 33.6], [14.25, 23.5, "not fully relaxed"], [15.0, 22.0, "not fully relaxed"]], "PBEsol": [[0.0, -0.7], [3.0, 11.7], [6.0, 21.0], [9.0, 27.2], [12.0, 31.8], [13.5, 33.5], [14.25, 34.3], [15.0, 21.3, "not fully relaxed"]], "RPBE": [[0.0, -0.6], [3.0, 10.7], [6.0, 18.9], [9.0, 24.4], [12.0, 28.5], [13.5, 30.0], [14.25, 30.6], [15.0, 19.2, "not fully relaxed"]]}, "strength_GPa": {"r²SCAN": 33.6, "PBEsol": 34.3, "RPBE": 30.6}, "r²SCAN_at_the_highest_stress": {"mean_sideways_stress_GPa": 8.3, "shear_stress_on_the_plane_GPa": 0.0}, "r²SCAN_structures": {"most_stretched_bond": {"atoms": "Mo–Si", "length_A": {"at_0_percent": 2.59, "at_the_highest_stress": 3.04}, "its_nearer_atom_from_a_boundary_A": 0.0}, "roomiest_hole": {"at_0_percent": {"radius_to_the_nearest_nucleus_A": 1.7, "that_atom's_first_distance_from_a_boundary_A": 4}, "at_the_highest_stress": {"radius_to_the_nearest_nucleus_A": 1.8, "that_atom's_first_distance_from_a_boundary_A": 0}, "at_15_percent_not_fully_relaxed": {"radius_to_the_nearest_nucleus_A": 2.5, "that_atom's_first_distance_from_a_boundary_A": 2}}, "largest_sideways_slip_between_neighbours_A": {"at_the_highest_stress": 0.2, "at_15_percent_not_fully_relaxed": 1.0}}}, "result": {"strength_GPa": {"r²SCAN": 33.6, "PBEsol": 34.3, "RPBE": 30.6}, "change_from_the_perfect_crystal_percent": {"r²SCAN": -17.0, "PBEsol": -16.7, "RPBE": -16.5}, "agreement": "The methods span 11% of the highest strength. In r²SCAN, PBEsol and RPBE it's weaker than the perfect crystal."}, "structure": {"about": "The bicrystal at its highest stress, relaxed in r²SCAN, in Cartesian Å. Its boundaries began near 0.5 and 0.0 of its height.", "cell": [[3.204, 0.0, 0.0], [1.602, 6.196, 0.0], [0.0, 0.0, 27.535]], "atoms": ["Si 2.41 0.31 0.01", "Si 0.81 2.31 -0.02", "Mo 2.41 4.35 0.00", "Si 4.01 3.92 2.24", "Si 2.41 6.05 2.43", "Mo 2.41 1.89 2.52", "Si 0.81 1.46 4.62", "Mo 4.01 5.59 4.67", "Si 2.41 3.53 4.68", "Si 2.41 5.15 6.85", "Mo 0.81 3.10 6.89", "Si 2.41 1.04 6.93", "Si 2.41 2.66 9.10", "Mo 0.81 0.60 9.12", "Si 4.01 4.73 9.16", "Mo 2.41 4.30 11.27", "Si 2.41 0.14 11.35", "Si 0.81 2.26 11.53", "Si 2.41 5.88 13.78", "Si 4.01 3.89 13.74", "Mo 2.41 1.84 13.77", "Si 0.81 2.27 16.00", "Si 2.41 0.15 16.20", "Mo 2.41 4.31 16.29", "Si 4.01 4.73 18.39", "Mo 0.81 0.60 18.44", "Si 2.41 2.66 18.45", "Si 2.41 1.05 20.62", "Mo 4.01 3.10 20.66", "Si 2.41 5.15 20.70", "Si 2.41 3.54 22.87", "Mo 4.01 5.60 22.89", "Si 0.81 1.47 22.93", "Mo 2.41 1.89 25.04", "Si 2.41 6.05 25.12", "Si 4.01 3.93 25.30"]}, "run_times": ["r²SCAN stresses of the perfect crystal, for its lattice, in VASP (3 atoms): 3,271 s on 16 vCPUs (AMD EPYC).", "PBEsol stresses of the perfect crystal, for its lattice, in VASP (3 atoms): 610 s on 16 vCPUs (Intel Xeon).", "RPBE stresses of the perfect crystal, for its lattice, in VASP (3 atoms): 1,074 s on 16 vCPUs (AMD EPYC).", "r²SCAN relaxation in VASP, 8 runs (36 atoms): 528 to 1,499 s each on 32 vCPUs (AMD EPYC, Intel Xeon).", "r²SCAN single point from other starting moments in VASP (36 atoms): 510 s on 32 vCPUs (AMD EPYC).", "PBEsol relaxation in VASP, 8 runs (36 atoms): 310 to 870 s each on 32 vCPUs (AMD EPYC, Intel Xeon).", "RPBE relaxation in VASP, 8 runs (36 atoms): 320 to 1,026 s each on 32 vCPUs (AMD EPYC, Intel Xeon).", "r²SCAN relaxation in VASP, 12 runs (3 atoms): 117 to 384 s each on 16 vCPUs (AMD EPYC, Intel Xeon).", "r²SCAN single point from other starting moments in VASP (3 atoms): 329 s on 16 vCPUs (AMD EPYC).", "PBEsol relaxation in VASP, 12 runs (3 atoms): 39 to 78 s each on 16 vCPUs (AMD EPYC, Intel Xeon).", "RPBE relaxation in VASP, 12 runs (3 atoms): 44 to 117 s each on 16 vCPUs (AMD EPYC, Intel Xeon)."]}